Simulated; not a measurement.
{"formula": "FrH2Cl", "space_group": "Pmmn", "property": "effective masses", "method": {"name": "r²SCAN+rVV10 without spin–orbit coupling or phonons, as the bare bands' conductivity masses, averaged over each edge's carriers at 300 K", "program": "The DFT code and BoltzTraP2 26.3.1", "known_error": "In our tests against HSE06 with spin–orbit coupling, r²SCAN's mean masses were 8% off for the electrons of 12 semiconductors and 13% off for the holes of nine, which were mostly too light."}, "notes": ["A carrier's mass is the harmonic mean over directions.", "The distance to the next band is the least at one k-point, among the states within 0.1 eV of the edge.", "Spin–orbit coupling on its heavy atoms can change the masses markedly.", "Spin–orbit coupling splits a degenerate valence top, and can make the holes' density-of-states mass lighter.", "Coordinates of k are in the reciprocal axes of the conventional cell.", "The remaining notes are on the crystal's structure and ground state.", "Nearly all the compounds of Fr from which the hull is built are copies of like elements' compounds, so a missing competing phase is likelier than usual.", "The gap in r²SCAN+rVV10 is typically 20 to 30% too narrow, by our tests."], "structure": {"origin_choice": 2, "cell": {"a": 4.999, "b": 5.098, "c": 7.715}, "sites": [["Fr", "2a", 0.25, 0.25, 0.2222], ["H", "4f", 0.6754, 0.25, 0.5263], ["Cl", "2a", 0.25, 0.25, 0.7714]], "relaxed_in": "r²SCAN+rVV10", "starting_structure": "a guess, made by putting other elements into another crystal's structure, with its cell estimated from like compounds, by learned potentials and a fit to DFT's volumes"}, "values": {"electron_mass_mₑ": 0.48, "electron_masses_by_direction_mₑ": {"along a": 0.36, "along b": 0.39, "along c": 1.1}, "electron_density_of_states_mass_mₑ": 0.53, "effective_density_of_conduction_states_at_300_K_per_cm3": 9.6e+18, "conduction_bottom_at": "zone-boundary point k = (0, 0, 0.5)", "distance_to_the_next_conduction_band_eV": 0.26, "hole_mass_mₑ": 2.0, "hole_masses_by_direction_mₑ": {"along b": 1.4, "along a": 1.4, "along c": 15}, "hole_density_of_states_mass_mₑ": 6.5, "effective_density_of_valence_states_at_300_K_per_cm3": 4.2e+20, "valence_top_at": "zone-boundary point k = (0.5, 0.5, 0)", "distance_to_the_next_valence_band_eV": 0.0}, "ground_state": {"method": "r²SCAN+rVV10", "program": "dft", "energy_above_hull_meV_per_atom": 40, "magnetic_order": "none"}, "notes_on_the_results": {"notes": ["Two bands meet at the valence top, to within 5 meV."]}, "run_times": {"this_property": ["r²SCAN+rVV10 single point with band energies, 2 runs (8 atoms, 75 k-points): 8 s (bands at 1 k-point) and 15 s (bands at 60 k-points) on 4 vCPUs (Intel Xeon).", "r²SCAN+rVV10 single point with band energies, 5 runs (8 atoms, 75 k-points): from 10 s (bands at 255 k-points) to 16 s (bands at 203 k-points) on 16 vCPUs (Intel Xeon), summing to 68 s.", "BoltzTraP2, band interpolation and Boltzmann transport (8 atoms, 8 bands, 767 irreducible k-points): 28 s on 4 vCPUs (AMD EPYC).", "Together these used 22 vCPU-minutes."]}}